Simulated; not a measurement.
{"film": "amorphous InGaZnO₄ of low density (5.24 g/cm³)", "defect": "one added F", "series": "Added F atoms in amorphous InGaZnO₄ of low density (5.24 g/cm³), from site to site", "method": "Plane-wave PAW DFT in our DFT code, at the one k-point (¼, ¼, ¼) and at the film's own fixed lattice. r²SCAN found the structures, with the middle of a smooth cutoff at 330 eV in the searches and then at 540 eV. HSE06, DD-PBE0 and HISS are single points at those structures, at 510 eV. DD-PBE0 has 1/ε∞ = 0.307 of exact exchange, by the film's calculated ε∞, and HISS is a double range-separated hybrid. An even number of electrons was relaxed without spin, and then tested for a lower magnetic state in r²SCAN, but not in the hybrids. \"HSE06, relaxed\" is no single point, but has each structure converged again in HSE06. At each charge DFT relaxed starting structures about the site. Where a first round of those gave a form of the wanted sort, with an even number of electrons, a learned potential proposed more. The lowest form of that sort was taken, which needn't be the lowest in the cell. Where hops were searched, it then settled, step by step, into any lower minimum that it reaches with its charge kept, either over less than 0.2 eV or, if that minimum is no hop away, by a way no higher than its lowest hop. The film wasn't annealed about it. Only the ion F⁻ was searched, between the film's atoms or in the place of an O that it pushes out. The first starts lay within about 3.5 Å of the chosen O, and were followed wherever they relaxed to. A hop moves the defect by over 1.5 Å, or changes which anions are bonded to each other. It keeps its charge all the way, and in r²SCAN has a barrier back of at least 0.15 eV. Ways on which the charge leaves for a band weren't aimed at, and don't count. A move of under 2.5 Å counts only if the ion both loses a metal and gains one. Changing places with an O was hardly searched. A hop may only cross the void that it's in, and leaving that can take several times as much, so the lowest doesn't show how mobile it is. A hop's barrier is r²SCAN's highest saddle over the start, with no zero-point energy or correction for images. Where it has several, those within 0.1 eV of that one were tested too, and some lower ones, as where its prefactor is large. Its rate adds the waiting time over any of them that lengthens the wait by a quarter or more in some method. An untested one may still be the slowest. A rate is along that one way, and counts no time in any minimum but the start. A hop's end may fall further. A single hop may be undone, so these aren't the activation energies of diffusion. Climbing-image nudged elastic bands (NEBs) ran towards the likeliest neighbouring minima. A saddle was sought at each hump, and any that converged was relaxed down both sides, until saddles, or NEBs with no hump, joined the two ends, or a few rounds had run. The lowest hops found are given, with each sort of end in turn. Rates are from harmonic transition-state theory with quantum modes and no thermal expansion, times Skodje and Truhlar's tunnelling factor for a parabolic barrier. A prefactor is one saddle's rate divided by exp(−barrier/kT), so it includes the zero-point energy, which the barrier leaves out. Every method's rate has r²SCAN's prefactor, in which any other mode within 15 cm⁻¹ of zero counts as 15. The modes are the whole cell's, at the lower cutoff. Structures and charges are r²SCAN's. A way that was still unjoined after a few rounds of NEBs was dropped, unless those put it under every joined hop, in which case more were run. In, Ga and Zn count as bonded to O, F or N within 2.65, 2.35 and 2.5 Å, and to Cl within 0.35 more. Two anions are bonded within 2.1 Å, or 2.3 with Cl. A metal's count of O leaves out an added O₂. Its bond to O is broken or made if it passes that length by 0.15 Å on both sides.", "film's_making": "The film is modelled by 8 cubic, periodic and stoichiometric cells of 168 atoms, with no surface and no hydrogen of their own. A learned potential cooled each from a melt, at 10 K/ps from 1,900 to 700 K, in a swollen box that it then released, which left it less dense, with wider voids. r²SCAN relaxed the cells to zero pressure, though a cube keeps a shear stress of about 1 GPa, and aged them: it put a vacancy (neutral, and +2) or a proton at each O, or a hydride beside each metal atom, relaxed, undid that and relaxed again, and kept any form that was over 0.04 eV lower with no O–O or metal–metal bond. A wider search can still find lower ones. A sputtered or ALD film isn't made so, and its structure may differ.", "known_errors": "At 14 sites of seven such defects in two compositions, r²SCAN's search was repeated with about twice the starts and paths. Two, of F and Cl in an O's place, found lower starts and hadn't ended. Of the others' 14 lowest barriers, eight stayed within 0.05 eV, and six fell, by 3 to 23%, so a lower hop is often missed. Converged again in cells four times as large, in r²SCAN at the lower cutoff, 13 barriers moved by 0.06 eV (root mean square; 4% of their mean), and one of them by about 20%. Another, which moves 26 atoms, didn't converge there. At the same structures, 94 r²SCAN barriers, none of them O₂'s, differed in VASP by 0.05 eV (root mean square; 4% of their mean), and the oxide ion's by 9%. Against the RPA at the same structures, 131 barriers of F, Cl, N₂ and the oxide ion differed by 8% in r²SCAN, 4% in HSE06, 5% in DD-PBE0 and 14% in HISS (root mean squares, over their mean of 1.3 eV). These defects' prefactors weren't tested, and nor was the harmonic approximation.", "lab_check": "We know of no measured barrier or rate that is surely this defect's, so these values are unchecked.", "cell": {"atoms": "In24 Ga24 Zn24 O96", "side_Å": 13.34, "film's_density_g/cm³": 5.24}, "site": "cell 8, site 75, an O that was chosen at random, apart from its cell's others", "charges": [{"charge": "−1", "start": {"it_is": "a fluoride ion", "its_anions": [{"atom": "F", "its_metals_(and_how_many_O_each_has)": "Zn at 2.05 Å (3 O), In at 2.19 Å (4 O)", "Bader_charge_e": -0.8}]}, "search": "21 relaxations at neighbouring places, 22 NEBs and 23 saddles, some of which may be the same", "hops": [{"hop": "F moves to another place", "its_move_Å": 3.47, "its_metals": {"kept": "In", "lost": "Zn", "gained": "InZn"}, "saddles_on_the_way": 1, "film's_change": {"furthest_move": "F by 3.47 Å", "move_over_0.5_Å": "1 F, 5 O and 2 Zn", "bonds_broken": "1 In–O, 1 Ga–O and 2 Zn–O", "bonds_made": "2 In–O, 1 Ga–O and 2 Zn–O"}, "saddle": {"its_unstable_mode_moves_most": "F", "its_anions": [{"atom": "F", "its_metals_(and_how_many_O_each_has)": "In at 2.05 Å (5 O), Zn at 2.18 Å (4 O)", "Bader_charge_e": -0.79}], "atoms_within_3.5_Å_of_the_moving_F_xyz": "F 0.00 0.00 0.00; In -0.85 1.39 1.25; Zn 1.37 -1.69 -0.09; O 1.33 -0.88 -1.84; O -2.54 0.54 0.00; O 1.11 -1.49 1.86; Ga -0.24 -0.83 -2.76; O 0.99 1.73 2.11; Ga -0.54 -1.64 2.53; O -1.59 -1.77 -1.94; O -1.52 -0.03 2.82; O -1.79 -2.36 1.36; Zn 1.88 0.20 2.79; Ga -2.90 0.36 -1.80", "imaginary_wavenumber_cm⁻¹": 60}, "end": {"it_is": "a fluoride ion", "its_anions": [{"atom": "F", "its_metals_(and_how_many_O_each_has)": "Zn at 2.22 Å (4 O), In at 2.26 Å (5 O), In at 2.54 Å (5 O)", "Bader_charge_e": -0.82}]}, "end_over_the_start_eV": {"r²SCAN": 0.66, "HSE06": 0.7, "DD-PBE0": 0.69, "HISS": 0.73, "HSE06, relaxed": 0.69}, "barrier_eV": {"r²SCAN": 0.9, "HSE06": 0.84, "DD-PBE0": 0.82, "HISS": 0.82, "HSE06, relaxed": 0.83}, "barrier's_range_across_methods": {"eV": 0.08, "percent_of_their_mean": 9}, "zero-point_change_eV": 0.04, "rates": {"100 °C": {"prefactor_THz": 1.1, "log10_of_the_rate_per_second": {"r²SCAN": -0.1, "HSE06": 0.7, "DD-PBE0": 1.0, "HISS": 0.9, "HSE06, relaxed": 0.8}, "range_in_decades": 1.1}, "250 °C": {"prefactor_THz": 1.3, "log10_of_the_rate_per_second": {"r²SCAN": 3.5, "HSE06": 4.0, "DD-PBE0": 4.2, "HISS": 4.2, "HSE06, relaxed": 4.1}, "range_in_decades": 0.8}, "400 °C": {"prefactor_THz": 1.5, "log10_of_the_rate_per_second": {"r²SCAN": 5.5, "HSE06": 5.9, "DD-PBE0": 6.0, "HISS": 6.0, "HSE06, relaxed": 5.9}, "range_in_decades": 0.6}}}, {"hop": "F moves to another place", "its_move_Å": 3.78, "its_metals": {"kept": "none", "lost": "InZn", "gained": "In2"}, "saddles_on_the_way": 2, "film's_change": {"furthest_move": "F by 3.78 Å", "move_over_0.5_Å": "1 F, 3 O and 1 Zn", "bonds_broken": "2 In–O, 1 Ga–O and 1 Zn–O", "bonds_made": "2 In–O and 3 Zn–O"}, "saddle": {"its_unstable_mode_moves_most": "F", "its_anions": [{"atom": "F", "its_metals_(and_how_many_O_each_has)": "In at 2.07 Å (4 O), Zn at 2.21 Å (4 O)", "Bader_charge_e": -0.8}], "atoms_within_3.5_Å_of_the_moving_F_xyz": "F 0.00 0.00 0.00; In -0.63 1.54 1.23; Zn 1.49 -1.62 -0.05; O 1.52 -0.75 -1.75; O -2.39 0.85 0.05; O 1.29 -1.29 1.87; Ga -0.06 -0.70 -2.65; Ga -0.37 -1.45 2.49; O -1.34 -1.78 -1.93; O 1.26 1.92 1.88; O -1.64 -2.20 1.36; O -1.32 0.18 2.78; Ga -2.71 0.68 -1.76; O -1.34 0.58 -3.13; Zn 2.10 0.43 2.73", "imaginary_wavenumber_cm⁻¹": 69}, "end": {"it_is": "a fluoride ion", "its_anions": [{"atom": "F", "its_metals_(and_how_many_O_each_has)": "In at 2.16 Å (5 O), In at 2.24 Å (5 O)", "Bader_charge_e": -0.81}]}, "end_over_the_start_eV": {"r²SCAN": 0.57, "HSE06": 0.57, "DD-PBE0": 0.55, "HISS": 0.55, "HSE06, relaxed": 0.58}, "barrier_eV": {"r²SCAN": 0.98, "HSE06": 0.89, "DD-PBE0": 0.84, "HISS": 0.81, "HSE06, relaxed": 0.86}, "barrier's_range_across_methods": {"eV": 0.17, "percent_of_their_mean": 20}, "zero-point_change_eV": 0.03, "rates": {"100 °C": {"prefactor_THz": 22.0, "log10_of_the_rate_per_second": {"r²SCAN": 0.1, "HSE06": 1.3, "DD-PBE0": 2.0, "HISS": 2.4, "HSE06, relaxed": 1.7}, "range_in_decades": 2.3}, "250 °C": {"prefactor_THz": 29.0, "log10_of_the_rate_per_second": {"r²SCAN": 4.0, "HSE06": 4.9, "DD-PBE0": 5.4, "HISS": 5.7, "HSE06, relaxed": 5.1}, "range_in_decades": 1.7}, "400 °C": {"prefactor_THz": 33.0, "log10_of_the_rate_per_second": {"r²SCAN": 6.2, "HSE06": 6.8, "DD-PBE0": 7.2, "HISS": 7.5, "HSE06, relaxed": 7.1}, "range_in_decades": 1.3}}}], "barriers_of_the_other_hops_that_were_found,_in_r²SCAN_at_the_lower_cutoff_eV": [1.08, 1.1, 1.33, 1.5, 1.69, 2.09]}], "note_on_the_runs": "A run of rough relaxations has up to four, with the time of all and the steps of the longest.", "run_times": ["rough r²SCAN relaxations of a search, in our DFT code, 6 runs (169 atoms): 288 to 1,357 s each on 4 vCPUs (Intel Xeon).", "rough r²SCAN bands, with their saddles and descents, in our DFT code, 22 runs (169 atoms): 442 to 7,128 s each on 4 vCPUs (AMD EPYC, Intel Xeon).", "r²SCAN saddle search and single point, in our DFT code, 2 runs (169 atoms): 267 to 454 s each on 8 vCPUs (AMD EPYC, Intel Xeon).", "single points in HSE06, DD-PBE0, HISS, with the search for lower states, in our DFT code, 4 runs (169 atoms): 43 to 59 s each on one H100.", "HSE06 saddle search and single point, in our DFT code, 2 runs (169 atoms): 36 to 46 s each on one H100.", "r²SCAN relaxation and single point, in our DFT code, 2 runs (169 atoms): 572 to 807 s each on 8 vCPUs (Intel Xeon).", "HSE06 relaxation and single point, in our DFT code, 2 runs (169 atoms): 25 to 28 s each on one H100.", "the whole cell's rough r²SCAN force constants, by finite differences, in our DFT code, 3 runs (169 atoms): 230 to 252 s each on one H100."]}